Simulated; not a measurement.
{"material": "amorphous Al₅₅Si₄₅ oxynitride with 19% N", "family": "silicate, aluminate and oxynitride glasses", "design": {"Al": 55, "Mg": 0, "Sr": 0, "La": 0, "Y": 0, "Sc": 0, "Ta": 0, "Ti": 0, "nitrogen": 19}, "nominal_atomic_percent": {"Al": 21.36, "Si": 17.47, "O": 49.55, "N": 11.62}, "method": "One small cell of this glass, which a learned potential quenched from the melt. r²SCAN in the DFT code relaxed the atoms without spin, in a cell whose volume the potential had set, and HSE06 was run on the result. A gap lies between a cell's highest filled and lowest empty levels at Γ, so tail and defect states count. The formation energy is from the elements' crystals and O₂ and N₂ molecules, with no correction. The quench is many orders of magnitude faster than any real melt's, and the glass has no hydrogen or pores, so a deposited film may be denser or lighter. This composition may crystallise, unmix or lose nitrogen when it is really melted.", "check_against_measurements": "None of these values has been checked against measurements.", "atoms_in_the_cell": {"Al": 18, "N": 10, "O": 40, "Si": 14}, "shows_crystalline_order": false, "formation_energy_ev_per_atom": -2.598, "r2scan_gap_ev": 3.528, "hse06_gap_ev": 4.478, "relaxation": {"converged": true, "steps": 6, "energy_change_ev": -0.089, "largest_force_left_ev_per_angstrom": 0.028}, "structure_from_the_learned_potential": {"cubic_cell_side_angstrom": 9.996, "positions_angstrom": {"Al": [[4.145, 0.5, 0.133], [1.616, 7.531, 0.376], [6.904, 5.427, 8.476], [8.999, 3.404, 0.196], [2.664, 4.536, 6.477], [6.886, 8.9, 4.435], [3.204, 1.835, 6.849], [1.704, 9.836, 1.909], [3.636, 3.98, 2.533], [6.105, 8.747, 7.895], [0.341, 3.95, 3.471], [6.446, 6.764, 1.887], [4.467, 8.484, 2.336], [0.098, 9.601, 4.529], [8.755, 8.77, 1.893], [6.466, 2.074, 7.978], [5.565, 1.491, 2.804], [2.555, 1.898, 4.061]], "N": [[1.174, 8.171, 4.979], [3.514, 3.635, 0.678], [9.013, 4.259, 1.993], [6.076, 7.048, 8.662], [1.849, 3.189, 2.664], [3.086, 6.717, 9.228], [0.693, 2.754, 9.938], [6.036, 9.028, 6.11], [3.385, 0.313, 5.299], [1.437, 5.93, 6.763]], "O": [[0.992, 7.957, 8.738], [7.824, 2.255, 9.535], [4.883, 0.201, 1.751], [2.522, 1.075, 0.884], [5.829, 3.98, 8.718], [4.891, 1.837, 9.257], [0.912, 5.443, 4.176], [4.982, 7.271, 1.07], [2.193, 1.157, 8.116], [5.997, 0.552, 4.218], [8.201, 7.06, 1.539], [8.909, 6.63, 5.295], [4.188, 2.441, 3.342], [7.495, 5.15, 6.894], [6.477, 5.066, 1.906], [9.602, 2.947, 4.712], [3.882, 7.778, 4.297], [6.148, 8.125, 2.99], [6.878, 2.545, 2.467], [9.461, 0.594, 5.761], [4.619, 9.078, 9.134], [8.564, 9.093, 3.65], [7.539, 4.496, 4.261], [9.672, 0.502, 8.907], [4.249, 5.43, 3.271], [8.409, 5.096, 9.66], [5.05, 1.628, 6.73], [7.628, 2.319, 6.663], [6.213, 6.515, 4.923], [0.651, 6.176, 0.966], [6.988, 0.229, 8.444], [4.032, 5.417, 5.871], [3.077, 8.101, 6.876], [2.521, 2.924, 5.573], [7.909, 9.884, 0.898], [1.343, 0.54, 3.484], [0.133, 2.612, 7.314], [0.408, 8.83, 1.376], [2.82, 8.5, 1.613], [3.367, 3.528, 7.855]], "Si": [[9.126, 2.158, 6.059], [8.178, 0.622, 9.508], [7.573, 5.662, 5.401], [4.334, 3.432, 9.204], [9.134, 5.755, 1.052], [7.411, 4.03, 2.711], [5.124, 0.365, 5.642], [2.101, 7.143, 7.854], [2.036, 2.748, 0.985], [0.6, 6.536, 5.336], [2.792, 8.628, 5.369], [4.599, 7.38, 9.45], [4.587, 6.23, 4.633], [0.727, 1.717, 8.539]]}}, "structure_relaxed_by_dft": {"cubic_cell_side_angstrom": 9.996, "positions_angstrom": {"Al": [[4.14, 0.482, 0.153], [1.622, 7.517, 0.356], [6.891, 5.425, 8.454], [9.011, 3.405, 0.177], [2.629, 4.538, 6.48], [6.928, 8.953, 4.446], [3.197, 1.836, 6.853], [1.705, 9.832, 1.916], [3.617, 3.994, 2.519], [6.103, 8.738, 7.902], [0.331, 3.964, 3.477], [6.453, 6.773, 1.916], [4.467, 8.48, 2.376], [0.117, 9.604, 4.54], [8.77, 8.768, 1.883], [6.464, 2.067, 7.955], [5.563, 1.51, 2.813], [2.547, 1.907, 4.055]], "N": [[1.182, 8.175, 4.986], [3.496, 3.656, 0.671], [9.021, 4.25, 1.976], [6.08, 7.046, 8.665], [1.838, 3.194, 2.665], [3.092, 6.706, 9.235], [0.7, 2.741, 9.924], [6.065, 9.039, 6.112], [3.394, 0.3, 5.292], [1.429, 5.95, 6.772]], "O": [[1.01, 7.962, 8.735], [7.824, 2.253, 9.538], [4.886, 0.202, 1.779], [2.53, 1.083, 0.902], [5.812, 3.984, 8.717], [4.877, 1.835, 9.271], [0.882, 5.46, 4.174], [4.997, 7.292, 1.093], [2.175, 1.11, 8.084], [6.015, 0.585, 4.23], [8.205, 7.059, 1.539], [8.89, 6.653, 5.31], [4.181, 2.452, 3.336], [7.49, 5.144, 6.879], [6.477, 5.07, 1.894], [9.615, 2.946, 4.72], [3.889, 7.766, 4.3], [6.175, 8.148, 3.013], [6.884, 2.555, 2.46], [9.438, 0.583, 5.762], [4.616, 9.071, 9.146], [8.589, 9.1, 3.638], [7.583, 4.515, 4.239], [9.661, 0.493, 8.902], [4.236, 5.431, 3.271], [8.4, 5.095, 9.648], [5.04, 1.604, 6.741], [7.632, 2.317, 6.658], [6.194, 6.473, 4.922], [0.647, 6.161, 0.933], [6.985, 0.237, 8.436], [4.009, 5.413, 5.884], [3.09, 8.095, 6.884], [2.511, 2.913, 5.575], [7.907, 9.867, 0.882], [1.337, 0.56, 3.479], [0.132, 2.598, 7.309], [0.419, 8.829, 1.364], [2.836, 8.513, 1.619], [3.349, 3.51, 7.861]], "Si": [[9.13, 2.15, 6.057], [8.171, 0.621, 9.498], [7.57, 5.667, 5.394], [4.324, 3.427, 9.205], [9.131, 5.753, 1.037], [7.422, 4.04, 2.7], [5.127, 0.357, 5.638], [2.108, 7.147, 7.86], [2.031, 2.758, 0.985], [0.596, 6.543, 5.351], [2.802, 8.621, 5.38], [4.604, 7.37, 9.465], [4.58, 6.207, 4.647], [0.727, 1.693, 8.52]]}}, "run_times": ["a learned potential's quench at 7 K/ps in LAMMPS, 4 melts to a run, 4 runs (399 to 402 atoms): 4,085 to 4,207 s each on 4 vCPUs (AMD EPYC).", "a learned potential's quench of 6 small cells in LAMMPS (80 atoms): 241 s on 4 vCPUs (AMD EPYC).", "r²SCAN relaxation, 6 runs (80 to 82 atoms): 17 to 52 s each on 16 vCPUs (Intel Xeon).", "r²SCAN single point, 6 runs (80 to 82 atoms): 6 to 22 s each on 16 vCPUs (Intel Xeon).", "HSE06 single point, 6 runs (80 to 82 atoms): 15 to 38 s each on 16 vCPUs (Intel Xeon)."]}